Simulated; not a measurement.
{"formula": "InCmCl6", "space_group": "C2", "property": "orbital make-up of the electronic states", "method": {"name": "r²SCAN+rVV10, with Löwdin's projections of the states", "program": "our DFT code", "known_error": "In our tests on 61 crystals, our DFT code and VASP agreed within 0.05 eV on a centre and 1 point on a share nine times in ten, but another choice of orbitals often changes a share by 10 to 60% of itself, and typically moves a centre by 0.1 eV, or by 0.3 for an early metal's d and 0.7 for a metal's p."}, "notes": ["Our DFT code projects the states on free atoms' orbitals, made orthogonal by Löwdin's method, and our own script averages over energy, so counts and shares are approximate.", "A shell's centre is the mean energy of the middle 80% of its filled states, over all its element's atoms, and its marks are the means around their 10% and 90% points. Its count includes its share of the bonds, so a formally empty shell has one too.", "Energies are from the valence-band top, and states are counted down to −12 eV, or −17 for In 5s, In 5p, Cm 6d and Cl 3p. A shell may have gaps between its marks, so its centre is a mean and needn't be a level. Weight in a distant band can pull a mark far out, and the centre too.", "In reality the 5f states of Cm are much changed by spin–orbit coupling and by correlation, which are left out, so their figures are only a rough guide.", "The shares of the highest filled and the lowest empty state are means over any states that are degenerate with them. Those within 0.3 eV can differ, since a flatter band nearby can outweigh that state.", "The rest of the states lies in shells that aren't named, such as most elements' outer s, or in no orbital, as between the atoms. Most metals' empty p shells aren't projected on, so their neighbours' counts and shares take in part of that weight.", "The d shell of Cm is wide enough to take in part of the neighbours' states, so its weight in the filled states can be too high.", "These states are calculated without spin–orbit coupling, which would split In 5p.", "The remaining notes are on the crystal's structure and ground state.", "Nearly all the compounds of Cm from which the hull is built are copies of like elements' compounds, so a missing competing phase is likelier than usual.", "The gap of a halide in r²SCAN+rVV10 is typically 25 to 35% too narrow, by our tests.", "With spin–orbit coupling a gap in r²SCAN+rVV10 is usually too narrow, so it needn't be nearer the real one than the gap without.", "r²SCAN+rVV10 can choose the wrong magnetic order, or give one to a crystal that really has none."], "caution": "The crystal's structure or ground state is in some doubt; see the notes after the results.", "structure": {"cell": {"a": 6.726, "b": 11.645, "c": 6.295, "beta": 110.82}, "sites": [["In", "2a", 0, 0, 0], ["Cm", "2a", 0, 0.3317, 0], ["Cl", "4c", 0.228, 0.1555, 0.2536], ["Cl", "4c", 0.2288, 0.9968, 0.7577], ["Cl", "4c", 0.2419, 0.847, 0.2486]], "relaxed_in": "r²SCAN+rVV10", "starting_structure": "a guess, made by putting other elements into another crystal's structure, with its cell estimated from like compounds, by learned potentials and a fit to DFT's volumes"}, "values": {"filled_shells": {"In 5s": {"electrons_per_atom": 0.8, "centre_eV": -6.15, "lower_mark_eV": -14.3, "upper_mark_eV": -4.7}, "In 5p": {"electrons_per_atom": 1.4, "centre_eV": null, "lower_mark_eV": null, "upper_mark_eV": -2.5}, "Cm 6d": {"electrons_per_atom": 1.6, "centre_eV": null, "lower_mark_eV": null, "upper_mark_eV": -1.2}, "Cm 5f": {"electrons_per_atom": 7.1, "centre_eV": -1.33, "lower_mark_eV": -2.0, "upper_mark_eV": -0.4}, "Cl 3p": {"electrons_per_atom": 5.4, "centre_eV": -1.62, "lower_mark_eV": -3.2, "upper_mark_eV": -0.6}}, "shares_within_0.3_eV_of_the_valence_band_top_percent": {"Cl 3p": 68, "Cm 5f": 31, "the rest": 1}, "shares_within_0.3_eV_of_the_conduction_band_bottom_percent": {"Cm 5f": 66, "In 5s": 17, "Cl 3p": 8, "Cm 6d": 5, "the rest": 4}, "shares_of_the_highest_filled_state_percent": {"Cl 3p": 73, "Cm 5f": 26, "the rest": 1}, "shares_of_the_lowest_empty_state_percent": {"In 5s": 46, "Cl 3p": 22, "Cm 6d": 15, "the rest": 17}, "other_spins_edge_below_the_valence_band_top_eV": 0.52, "other_spins_edge_above_the_conduction_band_bottom_eV": 0.01, "top_and_bottom_have_opposite_spins": false}, "ground_state": {"method": "r²SCAN+rVV10", "program": "our DFT code", "energy_above_hull_meV_per_atom": 68, "magnetic_order": "ferromagnetic", "kind_of_order_is_decided_in_this_method": false}, "notes_on_the_results": {"notes": ["Part of In 5p lies far down, among the s bands, which pull its lower mark down to −14.0 eV, and can pull its centre too, which comes out at −7.03 eV, so neither is given as a value.", "Part of Cm 6d lies far down, among the s bands, which pull its lower mark down to −14.2 eV, and can pull its centre too, which comes out at −4.31 eV, so neither is given as a value.", "The remaining notes are on the crystal's structure and ground state.", "The magnetic order is undecided, since the lowest states are too close to rank with confidence.", "The gap depends on the order: in r²SCAN+rVV10 and on the same k-points, another state, with opposed spins and no net moment, has a gap that is 0.08 eV wider."]}, "run_times": {"this_property": ["Our DFT code, r²SCAN+rVV10 single point with density of states (8 atoms, 5×5×5 k-mesh, 10×10×10 k-mesh for the density of states, spin-polarised): 51 s on 16 vCPUs (AMD EPYC)."]}}